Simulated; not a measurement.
{"film": "amorphous InGaZnO₄ of low density (4.75 g/cm³)", "defect": "one added O", "series": "Added O atoms in amorphous InGaZnO₄ of low density (4.75 g/cm³), from site to site", "method": "Plane-wave PAW DFT in our DFT code, at the one k-point (¼, ¼, ¼) and at the film's own fixed lattice. r²SCAN found the structures, with the middle of a smooth cutoff at 330 eV in the searches and then at 540 eV. HSE06, DD-PBE0 and HISS are single points at those structures, at 510 eV. DD-PBE0 has 1/ε∞ = 0.337 of exact exchange, by the film's calculated ε∞, and HISS is a double range-separated hybrid. An even number of electrons was relaxed without spin, and then tested for a lower magnetic state in r²SCAN, but in the hybrids only at a peroxide's saddles with a narrow gap. \"HSE06, relaxed\" is no single point, but has each structure converged again in HSE06. At each charge DFT relaxed starting structures about the site. Where a first round of those gave a form of the wanted sort, with an even number of electrons, a learned potential proposed more. The lowest form of that sort was taken, which needn't be the lowest in the cell. Where hops were searched, it then settled, step by step, into any lower minimum that it reaches with its charge kept, either over less than 0.2 eV or, if that minimum is no hop away, by a way no higher than its lowest hop. The film wasn't annealed about it. At −2 the added O is an oxide ion like the rest, and is taken to be the one that is left over when all O are matched to the perfect film's sites by the least movement. At 0 two O are bonded, as a peroxide. The first starts lay within about 3.5 Å of the chosen O, and were followed wherever they relaxed to. The charge −1, which has one hole within 4.2 Å of the added O, was searched from their forms. A single hole counts as trapped if two atoms have at least 0.45 of its spin in r²SCAN, by Hirshfeld's moments. r²SCAN tends to spread a hole, and to distort the film too little about it. It may find none where a hybrid would, and the hybrids' single points may bind one too weakly. That, or a missed form, would make the correlation energy U too low. So a hole was also relaxed in HSE06 directly, with the metals pushed back from one O near the defect, and the spin set there. It began from r²SCAN's lowest minimum, or from the form with no hole, and r²SCAN's starts may include its result. In \"HSE06, relaxed\", levels and comparisons between sites take the lower of the two forms, unless that hole went over 4.2 Å away. Where it's over 0.1 eV the lower, those comparisons leave out the other methods' values that involve this charge, as a film's means always do. They leave out those values in every method where HSE06's hole didn't stay at the defect, and r²SCAN's lies over 0.2 eV above one that spread or went elsewhere. A hop moves the defect by over 1.5 Å, or changes which anions are bonded to each other. It keeps its charge all the way, and in r²SCAN has a barrier back of at least 0.15 eV. Ways on which the charge leaves for a band weren't aimed at, and don't count. An oxide ion often moves by pushing on the next, so any O within 3 Å of it may make that move. But where the spare's own place moves no more than 1.5 Å, it's called a rearrangement, and isn't ranked among the ion's hops. A peroxide's paths were searched without spin, so a lower one on which its two holes part would be missed. A hop's barrier is r²SCAN's highest saddle over the start, with no zero-point energy or correction for images. Where it has several, those within 0.1 eV of that one were tested too, and some lower ones, as where its prefactor is large. So was every saddle at which a peroxide's bond is over 1.6 Å long, or shared with a third O, as the hybrids raise those. Its rate adds the waiting time over any of them that lengthens the wait by a quarter or more in some method. An untested one may still be the slowest. A rate is along that one way, and counts no time in any minimum but the start. A hop's end may fall further. A single hop may be undone, so these aren't the activation energies of diffusion. Climbing-image nudged elastic bands (NEBs) ran towards the likeliest neighbouring minima. A saddle was sought at each hump, and any that converged was relaxed down both sides, until saddles, or NEBs with no hump, joined the two ends, or a few rounds had run. The lowest hops found are given, with each sort of end in turn. Rates are from harmonic transition-state theory with quantum modes and no thermal expansion, times Skodje and Truhlar's tunnelling factor for a parabolic barrier. A prefactor is one saddle's rate divided by exp(−barrier/kT), so it includes the zero-point energy, which the barrier leaves out. Every method's rate has r²SCAN's prefactor, in which any other mode within 15 cm⁻¹ of zero counts as 15. The modes are the whole cell's, at the lower cutoff. Structures and charges are r²SCAN's. A way that was still unjoined after a few rounds of NEBs was dropped, unless those put it under every joined hop, in which case more were run. In, Ga and Zn count as bonded to O, F or N within 2.65, 2.35 and 2.5 Å, and to Cl within 0.35 more. Two anions are bonded within 2.1 Å, or 2.3 with Cl. A metal's count of O leaves out an added O₂. Its bond to O is broken or made if it passes that length by 0.15 Å on both sides.", "film's_making": "The film is modelled by 8 cubic, periodic and stoichiometric cells of 168 atoms, with no surface and no hydrogen of their own. A learned potential cooled each from a melt, at 10 K/ps from 1,900 to 700 K, in a swollen box that it then released, which left it less dense, with wider voids. r²SCAN relaxed the cells to zero pressure, though a cube keeps a shear stress of about 1 GPa, and aged them: it put a vacancy (neutral, and +2) or a proton at each O, or a hydride beside each metal atom, relaxed, undid that and relaxed again, and kept any form that was over 0.04 eV lower with no O–O or metal–metal bond. A wider search can still find lower ones. A sputtered or ALD film isn't made so, and its structure may differ.", "known_errors": "At 14 sites of seven such defects in two compositions, r²SCAN's search was repeated with about twice the starts and paths. Two, of F and Cl in an O's place, found lower starts and hadn't ended. Of the others' 14 lowest barriers, eight stayed within 0.05 eV, and six fell, by 3 to 23%, so a lower hop is often missed. Converged again in cells four times as large, in r²SCAN at the lower cutoff, 13 barriers moved by 0.06 eV (root mean square; 4% of their mean), and one of them by about 20%. Another, which moves 26 atoms, didn't converge there. At the same structures, 94 r²SCAN barriers, none of them O₂'s, differed in VASP by 0.05 eV (root mean square; 4% of their mean), and the oxide ion's by 9%. Against the RPA at the same structures, 131 barriers of F, Cl, N₂ and the oxide ion differed by 8% in r²SCAN, 4% in HSE06, 5% in DD-PBE0 and 14% in HISS (root mean squares, over their mean of 1.3 eV). But 31 of a peroxide were on average 5% under the RPA's in r²SCAN, and 28% over it in HSE06, 33% in DD-PBE0 and 55% in HISS. These defects' prefactors weren't tested, and nor was the harmonic approximation.", "lab_check": "We know of no measured barrier or rate that is surely this defect's, so these values are unchecked.", "cell": {"atoms": "In24 Ga24 Zn24 O96", "side_Å": 13.71, "film's_density_g/cm³": 4.75}, "site": "cell 4, site 166, an O that was chosen at random, apart from its cell's others", "charges": [{"charge": "−2", "start": {"it_is": "an oxide ion", "its_anions": [{"atom": "O", "its_metals_(and_how_many_O_each_has)": "Zn at 2.01 Å (4 O), In at 2.16 Å (5 O), Zn at 2.17 Å (4 O), In at 2.26 Å (6 O)", "Bader_charge_e": -1.28}]}, "other_charges'_lowest_forms,_with_electrons_at_the_conduction_edge": {"0": {"away_Å": 4.6, "over_this_start,_with_that_move_but_no_barrier_eV": {"r²SCAN": 2.0, "HSE06": 2.21, "DD-PBE0": 3.4, "HISS": 2.86, "HSE06, relaxed": 2.26}}, "−1": {"away_Å": 0.3, "over_this_start,_with_that_move_but_no_barrier_eV": {"r²SCAN": 0.95, "HSE06": 1.32, "DD-PBE0": 1.98, "HISS": 1.75, "HSE06, relaxed": 1.33}}}, "search": "22 relaxations at neighbouring places, 20 NEBs and 27 saddles, some of which may be the same", "hops": [{"hop": "the spare oxide ion moves on", "the_spare's_place_moves,_whichever_O_takes_it,_by_Å": 2.15, "saddles_on_the_way": 1, "film's_change": {"furthest_move": "O by 2.15 Å", "move_over_0.5_Å": "3 O, 1 In and 1 Zn", "bonds_broken": "2 In–O and 1 Zn–O", "bonds_made": "1 Ga–O"}, "saddle": {"its_unstable_mode_moves_most": "O", "moving_O's_metals": "Zn at 1.85 Å (4 O), In at 2.00 Å (5 O)", "atoms_within_3.5_Å_of_the_moving_O_xyz": "O 0.00 0.00 0.00; Zn -0.87 -0.40 1.58; In 0.32 1.36 -1.44; O 2.46 0.86 -1.01; O -2.60 -1.18 0.92; Ga 2.54 1.39 0.79; O -1.13 2.84 -0.86; O -0.68 -3.11 -0.70; O 1.83 1.17 2.52; In -2.46 -2.07 -0.93; O -0.91 0.89 3.11; O -0.71 0.73 -3.21; O -0.09 -1.80 2.85", "imaginary_wavenumber_cm⁻¹": 136}, "end": {"it_is": "an oxide ion", "its_anions": [{"atom": "O", "its_metals_(and_how_many_O_each_has)": "Ga at 1.93 Å (5 O), Zn at 1.94 Å (4 O), In at 2.12 Å (5 O)", "Bader_charge_e": -1.29}]}, "end_over_the_start_eV": {"r²SCAN": 0.14, "HSE06": 0.17, "DD-PBE0": 0.25, "HISS": 0.31, "HSE06, relaxed": 0.15}, "barrier_eV": {"r²SCAN": 0.82, "HSE06": 0.82, "DD-PBE0": 0.86, "HISS": 0.87, "HSE06, relaxed": 0.81}, "barrier's_range_across_methods": {"eV": 0.06, "percent_of_their_mean": 7}, "zero-point_change_eV": -0.02, "rates": {"100 °C": {"prefactor_THz": 12.0, "log10_of_the_rate_per_second": {"r²SCAN": 2.0, "HSE06": 2.1, "DD-PBE0": 1.4, "HISS": 1.4, "HSE06, relaxed": 2.1}, "range_in_decades": 0.8}, "250 °C": {"prefactor_THz": 12.0, "log10_of_the_rate_per_second": {"r²SCAN": 5.1, "HSE06": 5.2, "DD-PBE0": 4.8, "HISS": 4.7, "HSE06, relaxed": 5.3}, "range_in_decades": 0.6}, "400 °C": {"prefactor_THz": 12.0, "log10_of_the_rate_per_second": {"r²SCAN": 6.9, "HSE06": 7.0, "DD-PBE0": 6.6, "HISS": 6.6, "HSE06, relaxed": 7.0}, "range_in_decades": 0.4}}}, {"hop": "the spare oxide ion moves on", "the_spare's_place_moves,_whichever_O_takes_it,_by_Å": 1.69, "saddles_on_the_way": 2, "film's_change": {"furthest_move": "O by 1.69 Å", "move_over_0.5_Å": "8 O, 4 Zn and 2 Ga", "bonds_broken": "1 Ga–O and 6 Zn–O", "bonds_made": "3 Ga–O and 6 Zn–O"}, "saddle": {"its_unstable_mode_moves_most": "Zn", "moving_O's_metals": "In at 2.03 Å (5 O), In at 2.10 Å (6 O), Zn at 2.23 Å (5 O)", "atoms_within_3.5_Å_of_the_moving_O_xyz": "O 0.00 0.00 0.00; In 1.30 1.56 0.03; In -1.30 -1.40 0.86; Zn 0.84 -1.92 -0.76; O -1.29 -2.07 -1.22; O 0.35 -2.65 0.97; O 2.45 -0.98 -1.25; O 1.06 1.63 -2.26; O 0.18 2.81 1.25; Zn -1.61 2.44 1.04; O -3.21 -0.50 0.02; O -2.28 2.22 -0.80; Zn -1.08 -1.11 -2.94; O -1.54 -0.86 2.85; O 3.19 1.02 0.92; Ga -3.11 0.68 -1.44", "imaginary_wavenumber_cm⁻¹": 61}, "end": {"it_is": "an oxide ion", "its_anions": [{"atom": "O", "its_metals_(and_how_many_O_each_has)": "Zn at 2.06 Å (4 O), In at 2.06 Å (5 O), In at 2.13 Å (6 O)", "Bader_charge_e": -1.29}]}, "end_over_the_start_eV": {"r²SCAN": 0.8, "HSE06": 0.9, "DD-PBE0": 0.98, "HISS": 1.11, "HSE06, relaxed": 0.9}, "barrier_eV": {"r²SCAN": 1.0, "HSE06": 1.09, "DD-PBE0": 1.14, "HISS": 1.26, "HSE06, relaxed": 1.1}, "barrier's_range_across_methods": {"eV": 0.26, "percent_of_their_mean": 23}, "zero-point_change_eV": -0.06, "rates": {"100 °C": {"prefactor_THz": 390.0, "log10_of_the_rate_per_second": {"r²SCAN": 1.1, "HSE06": -0.2, "DD-PBE0": -0.8, "HISS": -2.4, "HSE06, relaxed": -0.2}, "range_in_decades": 3.5}, "250 °C": {"prefactor_THz": 320.0, "log10_of_the_rate_per_second": {"r²SCAN": 4.8, "HSE06": 4.0, "DD-PBE0": 3.5, "HISS": 2.4, "HSE06, relaxed": 3.9}, "range_in_decades": 2.5}, "400 °C": {"prefactor_THz": 300.0, "log10_of_the_rate_per_second": {"r²SCAN": 7.0, "HSE06": 6.3, "DD-PBE0": 6.0, "HISS": 5.0, "HSE06, relaxed": 6.3}, "range_in_decades": 1.9}}, "notes": ["Much of the cell rearranges on the way, so its barrier and prefactor may depend strongly on the cell's size."]}], "barriers_of_the_other_hops_that_were_found,_in_r²SCAN_at_the_lower_cutoff_eV": [1.08, 1.43, 1.48]}, {"charge": "0", "start": {"it_is": "a peroxide ion", "bonds": ["O–O at 1.479 Å"], "its_anions": [{"atom": "O", "its_metals_(and_how_many_O_each_has)": "Ga at 1.91 Å (4 O), In at 2.21 Å (5 O)", "Bader_charge_e": -0.73}, {"atom": "O", "its_metals_(and_how_many_O_each_has)": "Zn at 2.06 Å (4 O), In at 2.22 Å (5 O)", "Bader_charge_e": -0.69}]}, "other_charges'_lowest_forms,_with_electrons_at_the_conduction_edge": {"−1": {"away_Å": 4.4, "over_this_start,_with_that_move_but_no_barrier_eV": {"r²SCAN": -1.05, "HSE06": -0.89, "DD-PBE0": -1.42, "HISS": -1.12, "HSE06, relaxed": -0.93}}, "−2": {"away_Å": 4.6, "over_this_start,_with_that_move_but_no_barrier_eV": {"r²SCAN": -2.0, "HSE06": -2.21, "DD-PBE0": -3.4, "HISS": -2.86, "HSE06, relaxed": -2.26}}}, "search": "36 relaxations at neighbouring places, 18 NEBs and 22 saddles, some of which may be the same", "hops": [{"hop": "the O–O bond passes to another pair of O", "saddles_on_the_way": 3, "film's_change": {"furthest_move": "O by 1.20 Å", "move_over_0.5_Å": "2 O and 1 Zn", "bonds_broken": "1 In–O and 1 Zn–O", "bonds_made": "2 Zn–O"}, "saddle": {"its_unstable_mode_moves_most": "O", "bonds": ["O–O at 1.806 Å", "O–O at 2.021 Å"], "its_anions": [{"atom": "O", "its_metals_(and_how_many_O_each_has)": "Ga at 1.83 Å (4 O), Zn at 1.99 Å (4 O), In at 2.18 Å (5 O)", "Bader_charge_e": -1.0}, {"atom": "O", "its_metals_(and_how_many_O_each_has)": "Ga at 1.85 Å (4 O), In at 2.19 Å (6 O), Zn at 2.28 Å (5 O)", "Bader_charge_e": -1.1}, {"atom": "O", "its_metals_(and_how_many_O_each_has)": "Zn at 2.20 Å (5 O), In at 2.24 Å (5 O), In at 2.52 Å (6 O)", "Bader_charge_e": -0.65}], "moving_O's_metals": "Zn at 2.20 Å (5 O), In at 2.24 Å (5 O), In at 2.52 Å (6 O)", "atoms_within_3.5_Å_of_the_moving_O_xyz": "O 0.00 0.00 0.00; O -0.95 -0.06 -1.53; O 0.77 -0.08 1.87; Zn -1.43 0.48 1.61; In -1.25 -1.83 -0.29; In 2.14 1.14 0.68; O 0.37 -2.78 0.63; O -1.98 2.06 0.55; O -2.66 -0.97 0.89; Zn -2.20 1.48 -1.38; Ga 1.01 -1.88 2.17; O 0.97 2.87 0.89; Ga -0.14 -0.53 -3.11; Ga -0.57 3.13 -0.02; O 2.87 1.08 -1.27; O -0.74 2.71 -1.82", "imaginary_wavenumber_cm⁻¹": 281}, "end": {"it_is": "a peroxide ion", "bonds": ["O–O at 1.507 Å"], "its_anions": [{"atom": "O", "its_metals_(and_how_many_O_each_has)": "In at 2.14 Å (5 O), Zn at 2.45 Å (5 O)", "Bader_charge_e": -0.65}, {"atom": "O", "its_metals_(and_how_many_O_each_has)": "Ga at 1.84 Å (4 O), Zn at 1.99 Å (4 O), In at 2.48 Å (5 O)", "Bader_charge_e": -0.79}]}, "end_over_the_start_eV": {"r²SCAN": 0.88, "HSE06": 0.98, "DD-PBE0": 1.04, "HISS": 1.1}, "barrier_eV": {"r²SCAN": 1.13, "HSE06": 1.53, "DD-PBE0": 1.73, "HISS": 1.88, "HSE06, relaxed": 1.54}, "barrier's_range_across_methods": {"eV": 0.75, "percent_of_their_mean": 48}, "zero-point_change_eV": -0.06, "rates": {"100 °C": {"prefactor_THz": 21.0, "log10_of_the_rate_per_second": {"r²SCAN": -1.9, "HSE06": -7.4, "DD-PBE0": -10.0, "HISS": -12.1, "HSE06, relaxed": -7.5}, "range_in_decades": 10.2}, "250 °C": {"prefactor_THz": 15.0, "log10_of_the_rate_per_second": {"r²SCAN": 2.3, "HSE06": -1.6, "DD-PBE0": -3.5, "HISS": -5.0, "HSE06, relaxed": -1.7}, "range_in_decades": 7.3}, "400 °C": {"prefactor_THz": 13.0, "log10_of_the_rate_per_second": {"r²SCAN": 4.7, "HSE06": 1.6, "DD-PBE0": 0.2, "HISS": -1.0, "HSE06, relaxed": 1.6}, "range_in_decades": 5.6}}, "notes": ["At the end, relaxing in HSE06 led to another structure, with a move of 0.6 Å, so that has no value."]}], "barriers_of_the_other_hops_that_were_found,_in_r²SCAN_at_the_lower_cutoff_eV": [1.25, 1.72, 1.98, 2.05], "notes": ["r²SCAN's search found a way at about 0.95 eV on which its charge or spin doesn't stay in place, and which isn't counted.", "r²SCAN's search also met a minimum 0.26 eV under the start, with the defect 0.3 Å away and 9 of the atoms moved by over 0.5 Å.", "In r²SCAN, HSE06, DD-PBE0, HISS and relaxed HSE06, another charge's lowest form lies under the top of every hop that was found, so it may sooner change its charge in a film that has free electrons. Doing so in place may take more."]}], "note_on_the_runs": "A run of rough relaxations has up to four, with the time of all and the steps of the longest.", "run_times": ["rough r²SCAN relaxations of a search, in our DFT code, 15 runs (169 atoms): 618 to 2,710 s each on 4 vCPUs (AMD EPYC, Intel Xeon).", "rough r²SCAN bands, with their saddles and descents, in our DFT code, 38 runs (169 atoms): 316 to 6,080 s each on 4 vCPUs (AMD EPYC, Intel Xeon).", "r²SCAN saddle search and single point, in our DFT code, 3 runs (169 atoms): 372 to 480 s each on 8 vCPUs (AMD EPYC).", "single points in HSE06, DD-PBE0, HISS, with the search for lower states, in our DFT code, 4 runs (169 atoms): 889 to 2,296 s each on 16 vCPUs (AMD EPYC, Intel Xeon).", "HSE06 saddle search and single point, in our DFT code, 3 runs (169 atoms): 1,505 to 2,370 s each on 16 vCPUs (Intel Xeon).", "r²SCAN relaxation and single point, in our DFT code, 3 runs (169 atoms): 356 to 441 s each on 8 vCPUs (AMD EPYC, Intel Xeon).", "single points in HSE06, DD-PBE0, HISS, with the search for lower states, in our DFT code, 2 runs (169 atoms): 45 to 65 s each on one H100.", "HSE06 relaxation and single point, in our DFT code (169 atoms): 1,077 s on 16 vCPUs (Intel Xeon).", "the whole cell's rough r²SCAN force constants, by finite differences, in our DFT code, 5 runs (169 atoms): 194 to 205 s each on one H100.", "HSE06 relaxation and single point, in our DFT code, 2 runs (169 atoms): 24 to 30 s each on one H100."]}